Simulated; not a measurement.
{"material": "P4/mmm TiAl(101) on Fm-3m K₂O(111)", "family": "metals on semiconductors and insulators", "design": {"substrate": "K2O", "film": "TiAl", "fit": 1}, "method": "One abrupt interface between two stoichiometric slabs in vacuum, at 0 K, with the film strained to the substrate. Indices are on the axes of each space group's standard setting. Each crystal was relaxed beforehand in r²SCAN+rVV10 in VASP. The learned potential PET-MAD ranked its faces and endings, and with D3 chose the arrangement, and but for magnetic metals and some other magnets set the film's thinning and inner displacements and each slab's far face, which DFT holds as they are. r²SCAN+rVV10 in our DFT code (PAW, 480 eV, dipole correction) relaxed up to 6 Å on each side of the interface, and the same atoms of each slab alone, for up to three pairs of endings. The values are those of the pair with the highest work of separation less the cost of its two cuts, which is the potential's less what the bare slabs gain in DFT. Band edges are those of the unstrained bulk crystals in HSE06, plus any spin–orbit shift from r²SCAN in VASP, lined up by the atoms' potentials in each slab's middle, and followed to the interface along any field there.", "check_against_measurements": {"summary": "The barriers were compared with published measurements on 249 pairs, whatever face was measured and with a pair's two barriers related by its measured gap, and were 0.45 eV off for electrons and 0.53 for holes (root mean square), with the largest misses on wide gaps. Their differences between two substrates under one metal beat predicting none, though for electrons only narrowly without the gaps of over 5 eV, but those between two metals on one substrate didn't: they were 0.44 eV off against 0.38, though 70% of those measured at 0.2 eV or more had the right sign. The works were compared with those of 62 pairs, mostly from liquid drops on ceramics or glass and then raised by 28% (the median by which the solid metals' calculated surface energies exceed their liquids' measured surface tensions), and were 0.76 J/m² too high on average, most of all on nitrides, SiC and diamond, and their differences were worse than predicting none (1.04 against 0.54 J/m²). The dipole is unchecked. Where two metals' barriers were calculated to differ by 0.65 eV or more, the measured difference was typically a third of that, so a ranking of metals is the calculation's, and may not hold in real contacts. The 25 electron barriers that were calculated at 0.6 eV or less, with 1.5 eV or more for holes, were 0.5 eV too low on average. About a fifth of the library was added after this comparison: most of its magnets, ordered alloys and semimetals, every crystal of over 24 atoms, and those with Pr, Nd or a noble gas. Eleven electron barriers with those metals, seven of them Cr's, were then 0.77 eV off, or 0.43 without Cr on BN, which was 2.2 eV too low. Three more were stopped unfinished.", "properties": {"electron barrier": {"bar": "missed, with an error in a change of substrate of 0.63 eV, against a bar of 0.40 and 1.31 for predicting no change", "least_change_taken_as_resolved": "0.65 eV"}, "hole barrier": {"bar": "missed, with an error in a change of substrate of 0.80 eV, against a bar of 0.40 and 1.71 for predicting no change", "least_change_taken_as_resolved": "0.8 eV"}}, "failed": {"a barrier's change between two metals on one substrate": "an error of 0.44 eV, against a bar of 0.40 and 0.38 for predicting no change", "work of separation": "an error in a change of 1.04 J/m², against a bar of 0.45 and 0.54 for predicting no change"}}, "known_limit": "Against measurements of liquid metals on crystals with a gap, this method's works of separation did worse than predicting no change. They are those of ideal, clean faces, and can be many times the measured ones, above all on diamond, SiC and nitrides. Our DFT code often warns that a k-mesh, which is shifted off Γ, lacks the crystal's symmetry. For 107 bulk crystals with that warning, the HSE06 gaps were within 0.1 eV of VASP's. Its effect on the slabs is untested.", "warnings": ["Nothing tests how far the two crystals would react in time, or whether this interface could be grown. Other faces, endings or oxygen contents can give very different values."], "caution": "Some of these results are doubtful; see the notes after them.", "substrate": {"formula": "K2O", "space_group": "Fm-3m", "lattice_lengths_A": [6.331, 6.331, 6.331], "face": "(111)", "cells_in_the_ending": 1, "outer_planes_before_relaxing": "K, O at 0.9 Å, K at 1.8 Å", "on_the_relaxed_bare_face": "each element's outermost atom lies at a depth of 0.0 Å for K and 1.0 Å for O", "hse06_gap_eV": 3.22, "r2scan_rvv10_gap_without_spin_orbit_coupling_eV": 2.21, "spin_orbit_coupling_included": false, "bare_ionisation_energy_eV": 2.76, "bare_electron_affinity_eV": -0.46}, "film": {"formula": "TiAl", "space_group": "P4/mmm", "lattice_lengths_A": [2.806, 2.806, 4.061], "face": "(101)", "cells_in_the_ending": 1, "outer_planes_before_relaxing": "TiAl, TiAl at 2.3 Å", "on_the_relaxed_bare_face": "each element's outermost atom lies at a depth of 0.0 Å for Al and 0.1 Å for Ti", "note": "The lattice lengths are the unstrained crystal's, and the bare levels the strained film's.", "bare_work_function_eV": 4.42}, "fit": "7 cells of TiAl(101) on 6 of K₂O(111), with [12-1] along [1-21], in 104.2 Å² and 160 atoms; the film is strained by +4.4% and +2.8% in the plane and −1.4% along its normal", "values": {"electron_barrier_eV": 2.54, "hole_barrier_eV": 0.67, "work_of_separation_J_per_m2": 0.42, "shortest_distance_across_A": 3.42, "interface_dipole_eV": 2.33}, "standard_errors": {}, "definitions": {"electron_barrier_eV": "The substrate's conduction edge less the Fermi level.", "hole_barrier_eV": "The Fermi level less the substrate's valence edge.", "work_of_separation_J_per_m2": "The energy to part the interface into two relaxed slabs, with the film still strained.", "shortest_distance_across_A": "The shortest distance between an atom of the substrate and one of the film.", "interface_dipole_eV": "How far joining raises the film's levels against the substrate's, from where a common vacuum level puts them."}, "search": ["the learned potential PET-MAD, with D3's dispersion, relaxed 32 placings, and has a work of separation of 0.53 J/m² for this one", "K₂O ends, before relaxing and in one cell of its face, in K, O at 0.9 Å, K at 1.8 Å", "TiAl ends, before relaxing and in one cell of its face, in TiAl, TiAl at 2.3 Å", "TiAl's (101) is (111) on the fcc-like axes that are often used for it"], "other_endings": [], "bonding": "shortest distance across 3.42 Å (Al–K, the film's atom first); contacts within 1.17 times their covalent radii and 0.7 Å of both atoms' shortest: Al–K 6.7 per nm² at 3.42–3.75 Å, Ti–K 6.7 per nm² at 3.51–3.94 Å", "structure": {"cell_A": [[0.0, 7.754, 0.0], [-13.431, 0.0, 0.0], [0.0, 0.0, 43.2]], "symbols": "K O K K O K K O K K O K K O K K O K K O K K O K K O K K O K K O K K O K K O K K O K K O K K O K K O K K O K K O K K O K K O K K O K K O K K O K K O K K O K K O K K O K K O K K O K Ti Al Ti Al Ti Al Ti Al Ti Al Ti Al Ti Al Ti Al Ti Al Ti Al Ti Al Ti Al Ti Al Ti Al Ti Al Ti Al Ti Al Ti Al Ti Al Ti Al Ti Al Ti Al Ti Al Ti Al Ti Al Ti Al Ti Al Ti Al Ti Al Ti Al Ti Al Ti Al Ti Al Ti Al Ti Al", "substrate_atoms": 90, "positions_from_the_learned_potential_A": [[-6.71, 1.28, 7.04], [-8.95, 2.58, 8.09], [-8.95, 7.75, 8.99], [-8.96, 2.58, 10.82], [-8.95, 7.75, 11.73], [-6.72, 1.29, 12.63], [-8.95, 0.0, 14.46], [-6.72, 1.29, 15.37], [-8.95, 2.58, 16.28], [-6.72, 1.29, 18.11], [-8.97, 2.59, 18.95], [-8.96, 0.01, 19.91], [-8.95, 2.62, 21.78], [-8.93, 0.0, 22.54], [-6.74, 1.33, 23.68], [-8.95, 5.16, 7.04], [-11.19, 6.46, 8.09], [-11.19, 3.87, 8.99], [-11.2, 6.46, 10.82], [-11.19, 3.87, 11.73], [-8.95, 5.17, 12.63], [-11.19, 3.88, 14.46], [-8.95, 5.17, 15.37], [-11.19, 6.46, 16.28], [-8.95, 5.17, 18.11], [-11.2, 6.46, 18.96], [-11.2, 3.87, 19.93], [-11.15, 6.44, 21.82], [-11.18, 3.86, 22.58], [-8.88, 5.19, 23.77], [-2.24, 1.28, 7.04], [-4.48, 2.58, 8.09], [-4.47, 7.75, 8.99], [-4.48, 2.58, 10.82], [-4.47, 7.75, 11.73], [-2.24, 1.29, 12.63], [-4.48, 0.0, 14.46], [-2.24, 1.29, 15.37], [-4.48, 2.58, 16.28], [-2.24, 1.29, 18.11], [-4.47, 2.59, 18.96], [-4.45, 0.01, 19.93], [-4.49, 2.63, 21.8], [-4.49, 0.06, 22.56], [-2.29, 1.34, 23.74], [-4.48, 5.16, 7.04], [-6.72, 6.46, 8.09], [-6.71, 3.87, 8.99], [-6.72, 6.46, 10.82], [-6.71, 3.87, 11.73], [-4.48, 5.17, 12.63], [-6.72, 3.88, 14.46], [-4.48, 5.17, 15.37], [-6.72, 6.46, 16.28], [-4.48, 5.17, 18.11], [-6.71, 6.47, 18.94], [-6.72, 3.88, 19.9], [-6.72, 6.5, 21.75], [-6.74, 3.93, 22.51], [-4.54, 5.23, 23.71], [-11.19, 1.28, 7.04], [-13.43, 2.58, 8.09], [-13.43, 7.75, 8.99], [-0.0, 2.58, 10.82], [-13.43, 7.75, 11.73], [-11.19, 1.29, 12.63], [-0.0, 0.0, 14.46], [-11.19, 1.29, 15.37], [0.0, 2.58, 16.28], [-11.19, 1.29, 18.11], [-0.0, 2.58, 18.98], [-13.42, 7.75, 19.96], [-0.0, 2.58, 21.84], [-13.4, 7.75, 22.62], [-11.13, 1.27, 23.71], [-13.43, 5.16, 7.04], [-2.24, 6.46, 8.09], [-2.24, 3.87, 8.99], [-2.24, 6.46, 10.82], [-2.24, 3.87, 11.73], [-0.0, 5.17, 12.63], [-2.24, 3.88, 14.46], [0.0, 5.17, 15.37], [-2.24, 6.46, 16.28], [0.0, 5.17, 18.11], [-2.23, 6.46, 18.97], [-2.23, 3.89, 19.95], [-2.22, 6.48, 21.87], [-2.25, 3.9, 22.61], [-13.37, 5.16, 23.73], [-0.12, 5.37, 36.06], [-12.61, 2.62, 36.16], [-10.94, 3.11, 33.84], [-0.39, 3.67, 33.86], [-12.18, 4.19, 31.59], [-1.63, 4.75, 31.59], [-13.43, 5.28, 29.31], [-12.47, 2.5, 29.31], [-10.84, 3.04, 27.11], [-0.25, 3.53, 27.0], [-11.63, 7.59, 36.06], [-10.69, 4.83, 36.16], [-9.02, 5.33, 33.84], [-11.91, 5.89, 33.86], [-10.27, 6.41, 31.59], [-13.14, 6.96, 31.59], [-11.51, 7.49, 29.32], [-10.55, 4.71, 29.33], [-8.9, 5.24, 27.2], [-11.74, 5.79, 27.0], [-2.04, 3.15, 36.06], [-1.1, 0.4, 36.16], [-12.86, 0.9, 33.84], [-2.31, 1.46, 33.86], [-0.67, 1.98, 31.59], [-3.55, 2.53, 31.59], [-1.92, 3.07, 29.32], [-0.95, 0.28, 29.33], [-12.75, 0.8, 27.12], [-2.17, 1.34, 27.09], [-5.88, 6.48, 36.06], [-4.94, 3.73, 36.16], [-3.27, 4.22, 33.84], [-6.15, 4.78, 33.86], [-4.51, 5.3, 31.59], [-7.39, 5.85, 31.59], [-5.76, 6.38, 29.32], [-4.79, 3.61, 29.31], [-3.14, 4.13, 27.11], [-6.02, 4.66, 26.99], [-3.96, 0.94, 36.06], [-3.02, 5.94, 36.16], [-1.35, 6.44, 33.84], [-4.23, 7.0, 33.86], [-2.59, 7.52, 31.59], [-5.47, 0.32, 31.59], [-3.84, 0.84, 29.33], [-2.87, 5.82, 29.31], [-1.25, 6.35, 27.13], [-4.09, 6.88, 26.98], [-7.8, 4.26, 36.06], [-6.86, 1.51, 36.16], [-5.19, 2.01, 33.84], [-8.07, 2.57, 33.86], [-6.43, 3.09, 31.59], [-9.31, 3.64, 31.59], [-7.67, 4.16, 29.33], [-6.71, 1.39, 29.32], [-5.06, 1.92, 27.14], [-7.94, 2.46, 26.99], [-9.71, 2.05, 36.06], [-8.78, 7.05, 36.16], [-7.11, 7.54, 33.84], [-9.99, 0.35, 33.86], [-8.35, 0.87, 31.59], [-11.22, 1.42, 31.59], [-9.6, 1.96, 29.31], [-8.62, 6.94, 29.33], [-6.99, 7.44, 27.14], [-9.84, 0.23, 26.99]], "relaxed_positions_A": [[-6.71, 1.28, 7.04], [-8.95, 2.58, 8.09], [-8.95, 7.75, 8.99], [-8.96, 2.58, 10.82], [-8.95, 7.75, 11.73], [-6.72, 1.29, 12.63], [-8.95, 0.0, 14.46], [-6.72, 1.29, 15.37], [-8.95, 2.58, 16.28], [-6.72, 1.29, 18.11], [-8.96, 2.59, 18.97], [-8.96, 0.0, 19.9], [-8.95, 2.6, 21.75], [-8.94, 0.01, 22.52], [-6.75, 1.33, 23.68], [-8.95, 5.16, 7.04], [-11.19, 6.46, 8.09], [-11.19, 3.87, 8.99], [-11.2, 6.46, 10.82], [-11.19, 3.87, 11.73], [-8.95, 5.17, 12.63], [-11.19, 3.88, 14.46], [-8.95, 5.17, 15.37], [-11.19, 6.46, 16.28], [-8.95, 5.17, 18.11], [-11.2, 6.46, 18.99], [-11.2, 3.87, 19.91], [-11.17, 6.45, 21.78], [-11.18, 3.86, 22.55], [-8.93, 5.18, 23.73], [-2.24, 1.28, 7.04], [-4.48, 2.58, 8.09], [-4.47, 7.75, 8.99], [-4.48, 2.58, 10.82], [-4.47, 7.75, 11.73], [-2.24, 1.29, 12.63], [-4.48, 0.0, 14.46], [-2.24, 1.29, 15.37], [-4.48, 2.58, 16.28], [-2.24, 1.29, 18.11], [-4.47, 2.59, 18.98], [-4.46, 0.01, 19.92], [-4.49, 2.61, 21.78], [-4.49, 0.03, 22.54], [-2.25, 1.3, 23.69], [-4.48, 5.16, 7.04], [-6.72, 6.46, 8.09], [-6.71, 3.87, 8.99], [-6.72, 6.46, 10.82], [-6.71, 3.87, 11.73], [-4.48, 5.17, 12.63], [-6.72, 3.88, 14.46], [-4.48, 5.17, 15.37], [-6.72, 6.46, 16.28], [-4.48, 5.17, 18.11], [-6.71, 6.47, 18.97], [-6.72, 3.88, 19.89], [-6.72, 6.48, 21.75], [-6.73, 3.9, 22.51], [-4.53, 5.21, 23.7], [-11.19, 1.28, 7.04], [-13.43, 2.58, 8.09], [-13.43, 7.75, 8.99], [-0.0, 2.58, 10.82], [-13.43, 7.75, 11.73], [-11.19, 1.29, 12.63], [0.0, 0.0, 14.46], [-11.19, 1.29, 15.37], [0.0, 2.58, 16.28], [-11.19, 1.29, 18.11], [-0.0, 2.58, 19.0], [-13.43, 7.75, 19.93], [0.01, 2.57, 21.81], [-13.41, 7.74, 22.58], [-11.14, 1.26, 23.69], [-13.43, 5.16, 7.04], [-2.24, 6.46, 8.09], [-2.24, 3.87, 8.99], [-2.24, 6.46, 10.82], [-2.24, 3.87, 11.73], [0.0, 5.17, 12.63], [-2.24, 3.88, 14.46], [0.0, 5.17, 15.37], [-2.24, 6.46, 16.28], [0.0, 5.17, 18.11], [-2.23, 6.46, 19.0], [-2.23, 3.88, 19.93], [-2.23, 6.46, 21.82], [-2.24, 3.88, 22.57], [-13.37, 5.14, 23.72], [-0.15, 5.41, 36.11], [-12.65, 2.66, 36.22], [-10.98, 3.15, 33.9], [-0.43, 3.71, 33.91], [-12.22, 4.23, 31.64], [-1.66, 4.79, 31.64], [-13.44, 5.28, 29.37], [-12.48, 2.51, 29.36], [-10.82, 3.01, 27.17], [-0.25, 3.54, 27.05], [-11.67, 7.62, 36.11], [-10.73, 4.87, 36.22], [-9.06, 5.37, 33.9], [-11.94, 5.93, 33.91], [-10.3, 6.45, 31.64], [-13.18, 7.0, 31.64], [-11.52, 7.5, 29.37], [-10.57, 4.72, 29.37], [-8.89, 5.23, 27.24], [-11.75, 5.77, 27.05], [-2.07, 3.19, 36.11], [-1.13, 0.44, 36.22], [-12.9, 0.94, 33.9], [-2.35, 1.5, 33.91], [-0.7, 2.02, 31.64], [-3.58, 2.57, 31.64], [-1.92, 3.07, 29.38], [-0.96, 0.3, 29.37], [-12.73, 0.78, 27.18], [-2.16, 1.33, 27.11], [-5.91, 6.52, 36.11], [-4.97, 3.76, 36.22], [-3.3, 4.26, 33.9], [-6.18, 4.82, 33.91], [-4.54, 5.34, 31.64], [-7.42, 5.89, 31.64], [-5.76, 6.39, 29.37], [-4.8, 3.63, 29.36], [-3.13, 4.12, 27.17], [-6.01, 4.65, 27.04], [-3.99, 0.98, 36.11], [-3.05, 5.98, 36.22], [-1.38, 6.48, 33.9], [-4.26, 7.04, 33.91], [-2.62, 7.56, 31.64], [-5.5, 0.35, 31.64], [-3.85, 0.85, 29.38], [-2.89, 5.84, 29.36], [-1.22, 6.33, 27.19], [-4.08, 6.88, 27.03], [-7.83, 4.3, 36.11], [-6.89, 1.55, 36.22], [-5.22, 2.04, 33.9], [-8.1, 2.61, 33.91], [-6.46, 3.12, 31.64], [-9.34, 3.68, 31.64], [-7.68, 4.17, 29.38], [-6.73, 1.41, 29.37], [-5.05, 1.9, 27.19], [-7.93, 2.45, 27.04], [-9.75, 2.09, 36.11], [-8.81, 7.09, 36.22], [-7.14, 7.58, 33.9], [-10.02, 0.39, 33.91], [-8.38, 0.91, 31.64], [-11.26, 1.46, 31.64], [-9.6, 1.97, 29.37], [-8.64, 6.96, 29.38], [-6.98, 7.44, 27.19], [-9.84, 0.23, 27.04]], "largest_force_eV_per_A": 0.019}, "notes_on_the_results": {"warnings": ["Alone, the slab of K₂O has states deep in its gap, as a face that isn't fully reconstructed does. Its bare levels, the dipole and the work may therefore be far from a real surface's, and so may the line-up where the crystals hardly bond."]}, "run_times": ["structure search with the learned potential PET-MAD and D3 (160 atoms): 170 s on 16 vCPUs (AMD EPYC).", "r²SCAN+rVV10 potentials and edges of a bulk crystal in our DFT code (3 atoms): 8 s on 16 vCPUs (AMD EPYC).", "HSE06 band edges of a bulk crystal in our DFT code (3 atoms): 5 s on 16 vCPUs (AMD EPYC).", "r²SCAN+rVV10 relaxation of a slab in our DFT code, 3 runs (70 to 160 atoms): 20 to 576 s each on 16 vCPUs (AMD EPYC, Intel Xeon).", "r²SCAN+rVV10 single point of a slab in our DFT code (160 atoms): 507 s on 60 vCPUs (Intel Xeon).", "r²SCAN+rVV10 single point of a slab in our DFT code, 2 runs (70 to 90 atoms): 40 to 122 s each on 16 vCPUs (Intel Xeon)."]}